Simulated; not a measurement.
{"property": "how strain changes a point defect's energies", "host": "wurtzite ZnO", "formula": "ZnO", "defect": "Cu on a site of Zn paired with an interstitial Zn", "symbol": "Cu_Zn–Zn_i", "method": "Plane-wave PAW DFT, in a supercell of 140 sites with one k-point away from Γ, Gaussian smearing of 0.01 eV and no symmetry, at 0 K and without vibrations, dispersion or spin–orbit coupling. Each charge starts from its own lowest site, structure and spin, which a search of many sites, rebonded shapes and random moves had found in r²SCAN and HSE06, without strain and with an older build. HSE06 relaxed the atoms to 0.005 eV/Å without strain, and to 0.01 at each strain of the series. DD-r²SCAN and r²SCAN each moved the atoms again, without strain. Each method has its own lattice and elastic constants, and its cutoff's middle is 510 eV in HSE06, 570 eV in DD-r²SCAN and 570 eV in r²SCAN. DD-r²SCAN is a dielectric-dependent global hybrid on r²SCAN, whose 23.1% of exact exchange is the inverse of r²SCAN's optical permittivity. Each relaxed cell was searched for lower electronic states. A strained one starts from the unstrained structure and magnetic order, so another form may come lower under strain. Dipoles come from the stress less the perfect supercell's, averaged over the defect's own symmetry. Charged formation energies have Kumagai and Oba's correction, with r²SCAN's static permittivity and its slope in the strain. Their dipoles take the band edge's own slope, in place of the program's estimated offset.", "known_error": "Against measurements, and as a share of their mean size, HSE06 missed the volumes of 12 dopants in Si, Ge, GaAs and diamond by 20% on average, the pressure shifts of 16 levels in Si, Ge, GaAs and InP by 19%, and the traceless dipoles of 6 defects in Si and diamond by 26%, with every clear sign right. Most of those levels' shifts are largely the band's own. No other host was checked, and so no oxide or nitride.", "definitions": "Strain and stress are positive in tension. The conventional cell's a lies along x and its b in the plane of x and y, and tensors are listed as xx, yy, zz, yz, xz and xy. The elastic dipole is minus the formation energy's slope in the strain, with the atoms' chemical potentials fixed. The relaxation volume is that energy's slope in the pressure, where 1 Å³ is 6.24 meV/GPa. It's the crystal's change of volume at a fixed number of sites. An atom's listed neighbours are only its nearest, and may leave out bonds that are over about a tenth longer. A charged defect's values depend on where its electrons go, and have the Fermi level tied to the valence band's top unless they name the conduction band. Where a strain splits either edge, dipoles and slopes take its mean, while the series takes the highest valence state and the lowest conduction one. Under biaxial strain the crystal is a film on the named plane with a free face, and under uniaxial stress a bar along the named direction with free sides, both by linear elasticity. Slopes are for the printed orientation under each equivalent plane or direction. The series takes at each sign the one that lowers the energy most, as if the defect could turn. The values hold only for the printed form and its copies under the host's symmetry. Any form on an unlike site or along an unlike bond (basal instead of along c, or the reverse) wasn't strained, though it can lie close in energy and have slopes of the other sign.", "notes": ["By the search it can also take the charge +2, at which it wasn't strained."], "host_crystal": {"space_group": "P6_3mc", "a_b_c_Å": {"HSE06": [3.249, 3.249, 5.221], "DD-r²SCAN": [3.226, 3.226, 5.176], "r²SCAN": [3.236, 3.236, 5.211]}, "volume_per_atom_Å3": {"HSE06": 11.94, "DD-r²SCAN": 11.66, "r²SCAN": 11.81}, "bulk_modulus_GPa": {"HSE06": 145, "DD-r²SCAN": 158, "r²SCAN": 150}, "elastic_constants_in_HSE06_GPa": {"C11": 213, "C12": 121, "C13": 105, "C33": 219, "C44": 43, "C66": 46}, "band_gap_eV": {"HSE06": 2.52, "DD-r²SCAN": 3.41, "r²SCAN": 1.26}, "gap_under_pressure_meV_per_GPa": {"HSE06": 16.1, "DD-r²SCAN": 15.4, "r²SCAN": 10.3}, "dipole_to_add_per_unit_charge_for_the_conduction_band_in_HSE06_eV": [1.6, 1.6, 3.6, 0.0, 0.0, 0.0]}, "states": [{"charge": 1, "net_spin_μB": 0, "structure_in_HSE06": {"point_group_within_0.1_Å": "m", "in_words": "One Cu lies between the sites, with 2 O at 1.79 to 1.83 Å and 2 Zn at 2.28 to 2.39 Å. One Zn lies between the sites, with 2 O at 1.90 Å, 2 O at 2.08 to 2.23 Å, 1 Cu at 2.28 Å and 2 Zn at 2.64 Å. A site of Zn, which in the perfect crystal has 4 neighbours at a mean 1.98 Å, is empty, with 1 O at 2.00 Å, 2 O at 2.18 to 2.19 Å and 1 O at 2.43 Å from its middle. The host's other largest moves are O by 0.45 Å, Zn by 0.38 Å, Zn by 0.32 Å and Zn by 0.31 Å.", "nearest_atoms_Å": ["Zn -0.45 -0.26 -0.99", "Cu 0.62 0.36 0.92", "O -0.11 -0.07 2.50", "O 1.45 0.84 -0.64", "O -0.20 -2.13 -0.74", "O -1.93 0.90 -0.73", "O -0.22 -0.12 -3.06", "Zn 1.65 0.95 2.99", "Zn -1.98 0.96 -2.75", "Zn -0.16 -2.19 -2.77"]}, "Bader_charges_and_volumes_in_HSE06": "Cu +0.58 e and 12.9 Å³; Zn +1.22 e and 10.1 Å³; the perfect host's O -1.31 e and 13.4 Å³; the perfect host's Zn +1.31 e and 10.4 Å³", "elastic_dipole_eV": {"HSE06": [14.6, 13.9, 15.4, 1.2, 2.0, 0.6], "DD-r²SCAN": [15.2, 14.4, 16.0, 1.1, 1.9, 0.7], "r²SCAN": [15.3, 14.6, 15.6, 1.1, 2.0, 0.6]}, "relaxation_volume_Å3": {"HSE06": 16.2, "DD-r²SCAN": 15.4, "r²SCAN": 16.2}, "relaxation_volume_with_the_Fermi_level_at_the_conduction_band_Å3": {"HSE06": 18.8, "DD-r²SCAN": 17.9, "r²SCAN": 17.9}, "slopes_of_the_formation_energy": {"meV_per_%_of_biaxial_strain": {"(0 0 1)": {"HSE06": -137, "DD-r²SCAN": -131, "r²SCAN": -140}}, "meV_per_%_of_strain_under_uniaxial_stress": {"[1 0 0], [1 1 0]": {"HSE06": -44, "DD-r²SCAN": -41, "r²SCAN": -42}, "[0 1 0]": {"HSE06": -28, "DD-r²SCAN": -25, "r²SCAN": -26}}}}], "agreement_of_the_methods": "Each of the defect's volumes and slopes has 3 methods. Of the 5 that aren't close to zero, they agree on every sign, and their range is a median 6% of the largest size.", "series_in_HSE06": {"hydrostatic_pressure": {"volume_change_%": [-1.5, 0.0, 1.5], "pressure_GPa": [2.25, 0.0, -2.1], "band_gap_eV": [2.559, 2.524, 2.489], "charge_+1": {"change_in_formation_energy_meV": [222, 0, -216], "the_same_at_the_conduction_band_meV": [257, 0, -251], "mean_distance_from_Cu_to_its_2_nearest_O_Å": [1.81, 1.813, 1.815], "mean_distance_from_Zn_to_its_3_nearest_O_Å": [1.953, 1.96, 1.966]}}, "biaxial_strain_on_(0 0 1)": {"strain_%": [-2.0, -1.0, 0.0, 1.0, 2.0], "stress_GPa": [-4.88, -2.39, 0.0, 2.27, 4.43], "volume_change_per_unit_strain": 1.04, "band_gap_eV": [2.508, 2.519, 2.524, 2.523, 2.516], "rise_of_the_valence_top_beyond_its_mean_slope_meV": [2, 1, 0, 1, 3], "charge_+1": {"change_in_formation_energy_meV": [262, 134, 0, -142, -298], "the_same_at_the_conduction_band_meV": [246, 129, 0, -143, -306], "mean_distance_from_Cu_to_its_2_nearest_O_Å": [1.819, 1.816, 1.813, 1.809, 1.805], "mean_distance_from_Zn_to_its_3_nearest_O_Å": [1.966, 1.963, 1.96, 1.956, 1.952]}}, "uniaxial_stress_along_[1 0 0]_unless_another_is_named": {"strain_%": [-1.0, 0.0, 1.0], "stress_GPa": [-1.33, 0.0, 1.3], "volume_change_per_unit_strain": 0.29, "band_gap_eV": [2.506, 2.524, 2.507], "rise_of_the_valence_top_beyond_its_mean_slope_meV": [17, 0, 16], "charge_+1": {"direction": ["[0 1 0]", null, "[1 0 0]"], "change_in_formation_energy_meV": [44, 0, -28], "the_same_at_the_conduction_band_meV": [26, 0, -45], "mean_distance_from_Cu_to_its_2_nearest_O_Å": [1.813, 1.813, 1.811], "mean_distance_from_Zn_to_its_3_nearest_O_Å": [1.961, 1.96, 1.959]}}}, "run_times": ["HSE06 relaxation and search for lower states of the perfect supercell, in the DFT code (140 atoms): 24 s on one H200.", "HSE06 relaxation and search for lower states, in the DFT code (141 atoms): 28 s on one H100.", "HSE06 relaxations and searches for lower states under strain of the perfect supercell, in the DFT code (140 atoms): 40 s on one H100.", "HSE06 relaxations and searches for lower states under strain of the perfect supercell, in the DFT code, 2 runs (140 atoms): 40 to 72 s each on one H200.", "HSE06 relaxations and searches for lower states under strain of the perfect supercell, in the DFT code (140 atoms): 3,329 s on 16 vCPUs (Intel Xeon).", "HSE06 relaxations and searches for lower states under strain, in the DFT code (141 atoms): 168 s on one H100.", "DD-r²SCAN relaxation and search for lower states of the perfect supercell, in the DFT code (140 atoms): 31 s on one H200.", "DD-r²SCAN relaxation and search for lower states, in the DFT code (141 atoms): 38 s on one H100.", "r²SCAN relaxation and search for lower states of the perfect supercell, in the DFT code (140 atoms): 112 s on 8 vCPUs (AMD EPYC).", "r²SCAN relaxation and search for lower states, in the DFT code (141 atoms): 214 s on 8 vCPUs (AMD EPYC 9755)."]}